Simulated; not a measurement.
{"film": "amorphous In–Zn oxide (In:Zn = 1:5)", "defect": "one added Cl", "series": "Added Cl atoms in amorphous In–Zn oxide (In:Zn = 1:5), from site to site", "method": "Plane-wave PAW DFT in our DFT code, at the one k-point (¼, ¼, ¼) and at the film's own fixed lattice. r²SCAN found the structures, with the middle of a smooth cutoff at 330 eV in the searches and then at 540 eV. HSE06, DD-PBE0 and HISS are single points at those structures, at 510 eV. DD-PBE0 has 1/ε∞ = 0.253 of exact exchange, by the film's calculated ε∞, and HISS is a double range-separated hybrid. An even number of electrons was relaxed without spin, and then tested for a lower magnetic state in r²SCAN, but not in the hybrids. \"HSE06, relaxed\" is no single point, but has each structure converged again in HSE06. At each charge DFT relaxed starting structures about the site. Where a first round of those gave a form of the wanted sort, with an even number of electrons, a learned potential proposed more. The lowest form of that sort was taken, which needn't be the lowest in the cell. Where hops were searched, it then settled, step by step, into any lower minimum that it reaches with its charge kept, either over less than 0.2 eV or, if that minimum is no hop away, by a way no higher than its lowest hop. The film wasn't annealed about it. Only the ion Cl⁻ was searched, between the film's atoms or in the place of an O that it pushes out. The first starts lay within about 3.5 Å of the chosen O, and were followed wherever they relaxed to. A hop moves the defect by over 1.5 Å, or changes which anions are bonded to each other. It keeps its charge all the way, and in r²SCAN has a barrier back of at least 0.15 eV. Ways on which the charge leaves for a band weren't aimed at, and don't count. A move of under 2.5 Å counts only if the ion both loses a metal and gains one. Changing places with an O was hardly searched. A hop may only cross the void that it's in, and leaving that can take several times as much, so the lowest doesn't show how mobile it is. A hop's barrier is r²SCAN's highest saddle over the start, with no zero-point energy or correction for images. Where it has several, those within 0.1 eV of that one were tested too, and some lower ones, as where its prefactor is large. Its rate adds the waiting time over any of them that lengthens the wait by a quarter or more in some method. An untested one may still be the slowest. A rate is along that one way, and counts no time in any minimum but the start. A hop's end may fall further. A single hop may be undone, so these aren't the activation energies of diffusion. Climbing-image nudged elastic bands (NEBs) ran towards the likeliest neighbouring minima. A saddle was sought at each hump, and any that converged was relaxed down both sides, until saddles, or NEBs with no hump, joined the two ends, or a few rounds had run. The lowest hops found are given, with each sort of end in turn. Rates are from harmonic transition-state theory with quantum modes and no thermal expansion, times Skodje and Truhlar's tunnelling factor for a parabolic barrier. A prefactor is one saddle's rate divided by exp(−barrier/kT), so it includes the zero-point energy, which the barrier leaves out. Every method's rate has r²SCAN's prefactor, in which any other mode within 15 cm⁻¹ of zero counts as 15. The modes are the whole cell's, at the lower cutoff. Structures and charges are r²SCAN's. A way that was still unjoined after a few rounds of NEBs was dropped, unless those put it under every joined hop, in which case more were run. In, Ga and Zn count as bonded to O, F or N within 2.65, 2.35 and 2.5 Å, and to Cl within 0.35 more. Two anions are bonded within 2.1 Å, or 2.3 with Cl. A metal's count of O leaves out an added O₂. Its bond to O is broken or made if it passes that length by 0.15 Å on both sides.", "film's_making": "The film is modelled by 6 cubic, periodic and stoichiometric cells of 150 atoms, with no surface and no hydrogen of their own. A learned potential cooled each from a melt, at 30 K/ps from 1,900 to 700 K, at no pressure. Most compositions were cooled more slowly, but those like this one then tend to crystallise. 2 more of this film's cells were dropped for beginning to crystallise. r²SCAN relaxed the cells to zero pressure, though a cube keeps a shear stress of about 1 GPa, and aged them: it put a vacancy (neutral, and +2) or a proton at each O, or a hydride beside each metal atom, relaxed, undid that and relaxed again, and kept any form that was over 0.04 eV lower with no O–O or metal–metal bond. A wider search can still find lower ones. A sputtered or ALD film isn't made so, and its structure may differ.", "known_errors": "At 14 sites of seven such defects in two compositions, r²SCAN's search was repeated with about twice the starts and paths. Two, of F and Cl in an O's place, found lower starts and hadn't ended. Of the others' 14 lowest barriers, eight stayed within 0.05 eV, and six fell, by 3 to 23%, so a lower hop is often missed. Converged again in cells four times as large, in r²SCAN at the lower cutoff, 13 barriers moved by 0.06 eV (root mean square; 4% of their mean), and one of them by about 20%. Another, which moves 26 atoms, didn't converge there. At the same structures, 94 r²SCAN barriers, none of them O₂'s, differed in VASP by 0.05 eV (root mean square; 4% of their mean), and the oxide ion's by 9%. Against the RPA at the same structures, 131 barriers of F, Cl, N₂ and the oxide ion differed by 8% in r²SCAN, 4% in HSE06, 5% in DD-PBE0 and 14% in HISS (root mean squares, over their mean of 1.3 eV). These defects' prefactors weren't tested, and nor was the harmonic approximation.", "lab_check": "We know of no measured barrier or rate that is surely this defect's, so these values are unchecked.", "cell": {"atoms": "In12 Zn60 O78", "side_Å": 12.24, "film's_density_g/cm³": 5.92}, "site": "cell 3, site 128, an O that was chosen at random, apart from its cell's others", "charges": [{"charge": "−1", "start": {"it_is": "a chloride ion", "its_anions": [{"atom": "Cl", "its_metals_(and_how_many_O_each_has)": "Zn at 2.35 Å (3 O), Zn at 2.52 Å (4 O), Zn at 2.61 Å (3 O)", "Bader_charge_e": -0.69}]}, "search": "21 relaxations at neighbouring places, 23 NEBs and 18 saddles, some of which may be the same", "hops": [{"hop": "Cl moves to another place", "its_move_Å": 1.74, "its_metals": {"kept": "Zn", "lost": "Zn2", "gained": "InZn3"}, "saddles_on_the_way": 1, "film's_change": {"furthest_move": "O by 2.29 Å", "move_over_0.5_Å": "6 O, 1 Cl and 4 Zn", "bonds_broken": "9 Zn–O", "bonds_made": "8 Zn–O"}, "saddle": {"its_unstable_mode_moves_most": "O", "its_anions": [{"atom": "Cl", "its_metals_(and_how_many_O_each_has)": "Zn at 2.43 Å (4 O), Zn at 2.47 Å (4 O), Zn at 2.68 Å (4 O), Zn at 2.75 Å (4 O)", "Bader_charge_e": -0.69}], "moving_O's_metals": "Zn at 1.88 Å (4 O), Zn at 1.91 Å (4 O), Zn at 1.94 Å (4 O)", "atoms_within_3.5_Å_of_the_moving_O_xyz": "O 0.00 0.00 0.00; Zn -1.62 -0.87 0.40; Zn 0.24 1.50 -1.15; Zn 0.97 -1.13 1.24; O -0.54 -2.48 0.90; O 1.78 0.67 -1.94; Zn 1.75 -1.38 -1.82; Cl 1.10 0.89 2.57; Zn -1.43 -0.99 -2.42; O -2.75 -0.26 -1.14; O -1.43 2.48 -0.86; O -0.01 -2.33 -2.21; Zn -1.09 2.91 1.18; O 2.76 -1.70 1.31", "imaginary_wavenumber_cm⁻¹": 87}, "end": {"it_is": "a chloride ion", "its_anions": [{"atom": "Cl", "its_metals_(and_how_many_O_each_has)": "Zn at 2.39 Å (4 O), Zn at 2.42 Å (4 O), Zn at 2.50 Å (4 O), Zn at 2.81 Å (4 O), In at 2.91 Å (5 O)", "Bader_charge_e": -0.67}]}, "end_over_the_start_eV": {"r²SCAN": 0.79, "HSE06": 0.82, "DD-PBE0": 0.83, "HISS": 0.94, "HSE06, relaxed": 0.81}, "barrier's_range_across_methods": {"eV": 0.06, "percent_of_their_mean": 4}, "zero-point_change_eV": 0.05, "rates": {"100 °C": {"prefactor_THz": 0.5, "log10_of_the_rate_per_second": {"r²SCAN": -6.8, "HSE06": -7.2, "DD-PBE0": -7.3, "HISS": -7.5, "HSE06, relaxed": -7.1}, "range_in_decades": 0.8}, "250 °C": {"prefactor_THz": 0.6, "log10_of_the_rate_per_second": {"HSE06": -1.7, "DD-PBE0": -1.8, "HISS": -1.9, "HSE06, relaxed": -1.6}, "range_in_decades": 0.5}, "400 °C": {"prefactor_THz": 0.65, "log10_of_the_rate_per_second": {"r²SCAN": 1.6, "HSE06": 1.3, "DD-PBE0": 1.3, "HISS": 1.2}, "range_in_decades": 0.4}}}, {"hop": "Cl moves to another place", "its_move_Å": 3.43, "its_metals": {"kept": "Zn", "lost": "Zn2", "gained": "Zn2"}, "saddles_on_the_way": 3, "film's_change": {"furthest_move": "Cl by 3.43 Å", "move_over_0.5_Å": "1 Cl, 8 O and 8 Zn", "bonds_broken": "1 In–O and 14 Zn–O", "bonds_made": "1 In–O and 13 Zn–O"}, "saddle": {"its_unstable_mode_moves_most": "O", "its_anions": [{"atom": "Cl", "its_metals_(and_how_many_O_each_has)": "Zn at 2.20 Å (4 O), Zn at 2.33 Å (4 O), Zn at 2.68 Å (4 O), Zn at 2.70 Å (4 O)", "Bader_charge_e": -0.63}], "moving_O's_metals": "Zn at 1.88 Å (4 O), Zn at 1.90 Å (4 O), In at 2.03 Å (6 O)", "imaginary_wavenumber_cm⁻¹": 68}, "end": {"it_is": "a chloride ion", "its_anions": [{"atom": "Cl", "its_metals_(and_how_many_O_each_has)": "Zn at 2.29 Å (3 O), Zn at 2.36 Å (4 O), Zn at 2.63 Å (4 O)", "Bader_charge_e": -0.66}]}, "end_over_the_start_eV": {"r²SCAN": 1.16, "HSE06": 1.15, "DD-PBE0": 1.15, "HISS": 1.06, "HSE06, relaxed": 1.13}, "barrier_eV": {"r²SCAN": 1.94, "HSE06": 1.96, "DD-PBE0": 1.96, "HISS": 2.04, "HSE06, relaxed": 1.95}, "barrier's_range_across_methods": {"eV": 0.09, "percent_of_their_mean": 5}, "zero-point_change_eV": 0.04, "rates": {"100 °C": {"prefactor_THz": 0.26, "log10_of_the_rate_per_second": {"r²SCAN": -14.8, "HSE06": -15.0, "DD-PBE0": -15.1, "HISS": -16.1, "HSE06, relaxed": -14.9}, "range_in_decades": 1.3}, "250 °C": {"prefactor_THz": 0.31, "log10_of_the_rate_per_second": {"r²SCAN": -7.2, "HSE06": -7.4, "DD-PBE0": -7.4, "HISS": -8.1, "HSE06, relaxed": -7.3}, "range_in_decades": 0.9}, "400 °C": {"prefactor_THz": 0.34, "log10_of_the_rate_per_second": {"r²SCAN": -3.0, "HSE06": -3.1, "DD-PBE0": -3.2, "HISS": -3.7, "HSE06, relaxed": -3.1}, "range_in_decades": 0.7}}, "notes": ["Much of the cell rearranges on the way, so its barrier and prefactor may depend strongly on the cell's size."]}], "barriers_of_the_other_hops_that_were_found,_in_r²SCAN_at_the_lower_cutoff_eV": [1.98]}], "note_on_the_runs": "A run of rough relaxations has up to four, with the time of all and the steps of the longest.", "run_times": ["rough r²SCAN relaxations of a search, in our DFT code, 6 runs (151 atoms): 214 to 1,920 s each on 4 vCPUs (AMD EPYC, Intel Xeon).", "rough r²SCAN bands, with their saddles and descents, in our DFT code, 23 runs (151 atoms): 128 to 5,353 s each on 4 vCPUs (AMD EPYC, Intel Xeon).", "r²SCAN saddle search and single point, in our DFT code, 2 runs (151 atoms): 395 to 500 s each on 8 vCPUs (Intel Xeon).", "single points in HSE06, DD-PBE0, HISS, with the search for lower states, in our DFT code, 4 runs (151 atoms): 35 to 50 s each on one H100.", "HSE06 saddle search and single point, in our DFT code, 2 runs (151 atoms): 21 to 32 s each on one H100.", "r²SCAN relaxation and single point, in our DFT code, 2 runs (151 atoms): 141 to 145 s each on 8 vCPUs (AMD EPYC).", "HSE06 relaxation and single point, in our DFT code, 2 runs (151 atoms): 20 to 23 s each on one H100.", "the whole cell's rough r²SCAN force constants, by finite differences, in our DFT code, 3 runs (151 atoms): 148 to 167 s each on one H100."]}